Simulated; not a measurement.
{"material": "Pnma SrZrO₃(010) on Fd-3m Ge(100)", "family": "junctions of semiconductors and insulators", "design": {"substrate": "Ge", "film": "SrZrO3", "fit": 1}, "method": "One abrupt interface between two stoichiometric slabs in vacuum, at 0 K, with the film strained to the substrate. Indices are on the axes of each space group's standard setting. Each crystal was relaxed beforehand in r²SCAN+rVV10 in VASP. The learned potential PET-MAD ranked its faces and endings, and with D3 chose the arrangement, and but for magnetic metals and some other magnets set the film's thinning and inner displacements and each slab's far face, which DFT holds as they are. r²SCAN+rVV10 in our DFT code (PAW, 480 eV, dipole correction) relaxed up to 6 Å on each side of the interface, and the same atoms of each slab alone, for up to three pairs of endings. The values are those of the pair with the highest work of separation less the cost of its two cuts, which is the potential's less what the bare slabs gain in DFT. Band edges are those of the unstrained bulk crystals in HSE06, plus any spin–orbit shift from r²SCAN in VASP, lined up by the atoms' potentials in each slab's middle, and followed to the interface along any field there.", "check_against_measurements": {"summary": "The valence offsets were compared with published measurements on 103 pairs, whatever face was measured, and the conduction offsets on 40, many of them derived from measured gaps. They were 0.91 and 0.93 eV off (root mean square). Half of the valence offsets were within 0.38 eV, but 19 missed by over 1 eV, and the worst by 3.9 eV. Sorted afterwards, those with a face that is said to be made neutral by a partly filled plane, or with a warning of a field, did no better than predicting no change, and those with a gap of over 6 eV were about 1.2 eV off. The work and the dipole are unchecked. About a fifth of the library was added after this comparison: most of its magnets, ordered alloys and semimetals, every crystal of over 24 atoms, and those with Pr, Nd or a noble gas.", "properties": {"valence offset": {"bar": "missed, with a mean error in a change of 0.92 eV, against a bar of 0.35 and 1.76 for predicting no change", "least_change_taken_as_resolved": "0.95 eV"}, "conduction offset": {"bar": "missed, with a mean error in a change of 0.70 eV, against a bar of 0.35 and 1.42 for predicting no change", "least_change_taken_as_resolved": "0.95 eV"}}}, "known_limit": "Our DFT code often warns that a k-mesh, which is shifted off Γ, lacks the crystal's symmetry. For 107 bulk crystals with that warning, the HSE06 gaps were within 0.1 eV of VASP's. Its effect on the slabs is untested.", "warnings": ["Nothing tests how far the two crystals would react in time, or whether this interface could be grown. Other faces, endings or oxygen contents can give very different values."], "substrate": {"formula": "Ge", "space_group": "Fd-3m", "lattice_lengths_A": [5.658, 5.658, 5.658], "face": "(100)", "cells_in_the_ending": 1, "outer_planes_before_relaxing": "Ge, Ge at 1.4 Å, Ge at 2.8 Å", "hse06_gap_eV": 0.67, "r2scan_rvv10_gap_without_spin_orbit_coupling_eV": 0.44, "spin_orbit_coupling_included": true, "bare_ionisation_energy_eV": 4.52, "bare_electron_affinity_eV": 3.85}, "film": {"formula": "SrZrO3", "space_group": "Pnma", "lattice_lengths_A": [5.826, 8.203, 5.782], "face": "(010)", "cells_in_the_ending": 1, "outer_planes_before_relaxing": "O₂, Zr₂ at 0.3 Å, O₂ at 0.6 Å, Sr₂O₂ at 2.4 Å", "on_the_relaxed_bare_face": "each element's outermost atom lies at a depth of 0.0 Å for O, 0.4 Å for Zr and 2.3 Å for Sr", "note": "The lattice lengths are the unstrained crystal's, and the bare levels the strained film's.", "hse06_gap_eV": 5.3, "r2scan_rvv10_gap_without_spin_orbit_coupling_eV": 4.28, "spin_orbit_coupling_included": true, "bare_ionisation_energy_eV": 6.83, "bare_electron_affinity_eV": 1.53}, "fit": "1 cell of SrZrO₃(010) on 2 of Ge(100), with [100] along [001], in 32.0 Å² and 86 atoms; the film is strained by −2.1% and −2.9% in the plane and +2.0% along its normal", "values": {"valence_offset_eV": -3.36, "conduction_offset_eV": 1.27, "work_of_separation_J_per_m2": 1.17, "shortest_distance_across_A": 1.86, "interface_dipole_eV": -1.05, "alignment": "straddling (type I), with the lower conduction edge in Ge and the higher valence edge in Ge"}, "standard_errors": {"work_of_separation_J_per_m2": 0.04, "valence_offset_eV": 0.49, "conduction_offset_eV": 0.49, "interface_dipole_eV": 1.38, "shortest_distance_across_A": 0.06}, "definitions": {"valence_offset_eV": "The film's valence edge less the substrate's.", "conduction_offset_eV": "The film's conduction edge less the substrate's.", "work_of_separation_J_per_m2": "The energy to part the interface into two relaxed slabs, with the film still strained.", "shortest_distance_across_A": "The shortest distance between an atom of the substrate and one of the film.", "interface_dipole_eV": "How far joining raises the film's levels against the substrate's, from where a common vacuum level puts them.", "standard_errors": "Rough allowances for tied endings, a field in a slab, charge in r²SCAN's bands or a semimetal's gap on the k-mesh. They aren't statistical, and leave out the method's own error."}, "search": ["the learned potential PET-MAD, with D3's dispersion, relaxed 32 placings of 2 pairs of endings, and has a work of separation of 1.10 J/m² for this one", "Ge ends, before relaxing and in one cell of its face, in Ge, Ge at 1.4 Å, Ge at 2.8 Å", "SrZrO₃ ends, before relaxing and in one cell of its face, in O₂, Zr₂ at 0.3 Å, O₂ at 0.6 Å, Sr₂O₂ at 2.4 Å", "the far face of Ge, away from the interface, is capped with hydrogen, which the count of atoms includes"], "other_endings": ["in the same DFT with SrZrO₃ ending in Sr₂O₂, O₂ at 1.7 Å, Zr₂ at 2.1 Å, O₂ at 2.4 Å, which ranks 0.08 J/m² behind: valence offset −4.35 eV, conduction offset +0.29 eV, dipole −3.80 eV and work of separation 1.09 J/m², with a bare ionisation energy of 5.06 eV for SrZrO₃ and O–Ge nearest across (its joined cell's furthest atom, of Ge, moved 0.88 Å; less sure, for a field in a slab)", "another pair of endings ties with the first, in this ranking or in the potential's alone, so its values could have come first"], "bonding": "shortest distance across 1.86 Å (O–Ge, the film's atom first); contacts within 1.17 times their covalent radii and 0.7 Å of both atoms' shortest: O–Ge 3.1 per nm² at 1.86 Å, Zr–Ge 6.2 per nm² at 3.00–3.01 Å", "structure": {"cell_A": [[4.001, 4.001, 0.0], [-4.001, 4.001, 0.0], [0.0, 0.0, 57.6]], "symbols": "Ge Ge Ge Ge Ge Ge Ge Ge Ge Ge Ge Ge Ge Ge Ge Ge H H Ge Ge Ge Ge Ge Ge Ge Ge Ge Ge Ge Ge Ge Ge Ge Ge H H Sr Sr O O O O Zr Zr O O Sr Sr O O O O Zr Zr O O Sr Sr O O O O Zr Zr O O Sr Sr O O O O Zr Zr O O Sr Sr O O O O Zr Zr O O", "substrate_atoms": 36, "positions_from_the_learned_potential_A": [[0.01, 2.01, 8.21], [0.0, 0.01, 9.59], [-2.0, 4.01, 10.99], [2.0, 2.0, 12.42], [-0.0, 2.0, 13.83], [-0.0, 4.0, 15.25], [2.0, 4.0, 16.66], [-2.0, 6.0, 18.08], [0.0, 2.0, 19.49], [0.0, 0.0, 20.9], [-2.0, 4.0, 22.32], [-2.0, 6.0, 23.73], [-0.0, 2.0, 25.1], [-0.01, 0.09, 26.58], [-2.02, 4.02, 28.01], [-1.36, 6.0, 29.35], [1.19, 2.02, 7.26], [-1.19, 2.01, 7.27], [0.01, 6.01, 8.21], [0.0, 4.01, 9.59], [2.0, 4.01, 10.99], [-2.0, 2.0, 12.42], [-0.0, 6.0, 13.83], [-0.0, 8.0, 15.25], [-2.0, 4.0, 16.66], [-2.0, 2.0, 18.08], [0.0, 6.0, 19.49], [-0.0, 4.0, 20.9], [2.0, 4.0, 22.32], [2.0, 6.0, 23.73], [-0.01, 6.0, 25.21], [-0.02, 3.91, 26.58], [1.98, 3.97, 27.99], [1.16, 5.98, 29.23], [1.19, 6.02, 7.26], [-1.19, 6.01, 7.27], [0.2, 6.02, 50.23], [0.07, 2.16, 50.23], [-1.88, 3.69, 50.34], [1.73, 4.08, 50.34], [0.01, 0.48, 48.47], [-1.49, 5.97, 48.48], [2.03, 3.97, 48.29], [-1.99, 3.99, 48.29], [0.01, 3.49, 48.05], [1.53, 5.97, 48.05], [-0.09, 5.86, 46.15], [-0.1, 1.87, 46.15], [-2.16, 4.28, 46.16], [2.31, 3.8, 46.16], [1.63, 5.98, 44.37], [0.02, 3.59, 44.36], [-1.98, 3.98, 44.08], [2.02, 3.98, 44.08], [-1.59, 5.98, 43.79], [0.02, 0.38, 43.8], [0.11, 6.11, 41.99], [0.16, 2.08, 41.99], [-1.8, 3.66, 41.99], [1.7, 4.18, 41.99], [0.02, 0.38, 40.17], [-1.59, 5.98, 40.19], [2.02, 3.98, 39.89], [-1.98, 3.98, 39.89], [0.02, 3.58, 39.62], [1.62, 5.98, 39.61], [-0.08, 5.85, 37.8], [-0.12, 1.88, 37.8], [-2.17, 4.3, 37.8], [2.33, 3.78, 37.8], [1.63, 5.97, 36.04], [0.03, 3.55, 35.92], [-1.99, 3.98, 35.73], [2.02, 3.97, 35.72], [-1.56, 5.97, 35.47], [0.03, 0.38, 35.5], [0.13, 6.1, 33.68], [0.03, 2.01, 33.64], [-1.87, 3.58, 33.63], [1.86, 4.35, 33.62], [0.02, 0.11, 31.81], [-1.88, 5.97, 32.39], [2.01, 3.87, 31.61], [-1.95, 4.11, 31.62], [0.0, 3.68, 31.52], [1.72, 5.96, 31.02]], "relaxed_positions_A": [[0.01, 2.01, 8.21], [0.0, 0.01, 9.59], [-2.0, 4.01, 10.99], [2.0, 2.0, 12.42], [0.0, 2.0, 13.83], [0.0, 4.0, 15.25], [2.0, 4.0, 16.66], [-2.0, 6.0, 18.08], [0.0, 2.0, 19.49], [0.0, 0.0, 20.9], [-2.0, 4.0, 22.32], [-2.0, 6.0, 23.73], [0.0, 2.0, 25.09], [-0.01, 0.08, 26.56], [-2.01, 4.02, 28.0], [-1.39, 6.0, 29.33], [1.19, 2.02, 7.26], [-1.19, 2.01, 7.27], [0.01, 6.01, 8.21], [0.0, 4.01, 9.59], [2.0, 4.01, 10.99], [-2.0, 2.0, 12.42], [0.0, 6.0, 13.83], [0.0, 8.0, 15.25], [-2.0, 4.0, 16.66], [-2.0, 2.0, 18.08], [0.0, 6.0, 19.49], [0.0, 4.0, 20.9], [2.0, 4.0, 22.32], [2.0, 6.0, 23.73], [-0.01, 6.0, 25.2], [-0.02, 3.91, 26.56], [1.98, 3.97, 27.98], [1.15, 5.99, 29.24], [1.19, 6.02, 7.26], [-1.19, 6.01, 7.27], [0.2, 6.02, 50.23], [0.06, 2.16, 50.23], [-1.88, 3.69, 50.34], [1.73, 4.08, 50.34], [0.01, 0.48, 48.48], [-1.49, 5.97, 48.48], [2.03, 3.97, 48.29], [-1.99, 3.99, 48.29], [0.01, 3.49, 48.05], [1.53, 5.97, 48.05], [-0.09, 5.86, 46.16], [-0.1, 1.87, 46.15], [-2.16, 4.28, 46.16], [2.31, 3.8, 46.16], [1.63, 5.98, 44.37], [0.02, 3.59, 44.36], [-1.98, 3.98, 44.08], [2.02, 3.98, 44.08], [-1.59, 5.98, 43.79], [0.02, 0.38, 43.8], [0.11, 6.11, 41.99], [0.15, 2.08, 41.99], [-1.8, 3.66, 41.99], [1.7, 4.18, 41.99], [0.02, 0.37, 40.18], [-1.59, 5.98, 40.19], [2.02, 3.98, 39.89], [-1.98, 3.98, 39.9], [0.02, 3.58, 39.62], [1.62, 5.98, 39.61], [-0.08, 5.84, 37.8], [-0.12, 1.88, 37.8], [-2.17, 4.3, 37.81], [2.33, 3.78, 37.8], [1.64, 5.97, 36.05], [0.03, 3.56, 35.94], [-1.99, 3.98, 35.72], [2.02, 3.97, 35.72], [-1.55, 5.97, 35.47], [0.03, 0.37, 35.5], [0.14, 6.1, 33.67], [0.02, 2.0, 33.64], [-1.86, 3.59, 33.62], [1.86, 4.35, 33.62], [0.02, 0.11, 31.82], [-1.89, 5.97, 32.4], [2.01, 3.86, 31.61], [-1.95, 4.12, 31.61], [0.0, 3.69, 31.52], [1.72, 5.96, 31.01]], "largest_force_eV_per_A": 0.074}, "notes_on_the_results": {"warnings": ["In the slab of SrZrO₃, the elements' potentials have shifted from the bulk's by amounts that differ by 0.30 eV, and their mean places its edges."]}, "run_times": ["structure search with the learned potential PET-MAD and D3 (86 atoms): 155 s on 16 vCPUs (AMD EPYC).", "r²SCAN+rVV10 potentials and edges of a bulk crystal in our DFT code, 2 runs (2 to 20 atoms): 3 to 7 s each on 16 vCPUs (AMD EPYC).", "HSE06 band edges of a bulk crystal in our DFT code (2 atoms): 4 s on 16 vCPUs (AMD EPYC).", "HSE06 band edges of a bulk crystal in our DFT code (20 atoms): 8 s on 60 vCPUs (AMD EPYC).", "r²SCAN+rVV10 relaxation of a slab in our DFT code, 5 runs (36 to 86 atoms): 47 to 387 s each on 16 vCPUs (AMD EPYC).", "r²SCAN+rVV10 single point of a slab in our DFT code, 5 runs (36 to 86 atoms): 24 to 221 s each on 16 vCPUs (AMD EPYC, Intel Xeon)."]}